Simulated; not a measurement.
{"material": "Pm-3m CoAl(110) on Cm AlGa₃N₄(010) [wurtzite (11-20)]", "family": "metals on semiconductors and insulators", "design": {"substrate": "AlGa3N4", "film": "CoAl", "fit": 1}, "method": "One abrupt interface between two stoichiometric slabs in vacuum, at 0 K, with the film strained to the substrate. Indices are on the axes of each space group's standard setting. Each crystal was relaxed beforehand in r²SCAN+rVV10 in VASP. The learned potential PET-MAD ranked its faces and endings, and with D3 chose the arrangement, and but for magnetic metals and some other magnets set the film's thinning and inner displacements and each slab's far face, which DFT holds as they are. r²SCAN+rVV10 in our DFT code (PAW, 480 eV, dipole correction) relaxed up to 6 Å on each side of the interface, and the same atoms of each slab alone, for up to three pairs of endings. The values are those of the pair with the highest work of separation less the cost of its two cuts, which is the potential's less what the bare slabs gain in DFT. Band edges are those of the unstrained bulk crystals in HSE06, plus any spin–orbit shift from r²SCAN in VASP, lined up by the atoms' potentials in each slab's middle, and followed to the interface along any field there.", "check_against_measurements": {"summary": "The barriers were compared with published measurements on 249 pairs, whatever face was measured and with a pair's two barriers related by its measured gap, and were 0.45 eV off for electrons and 0.53 for holes (root mean square), with the largest misses on wide gaps. Their differences between two substrates under one metal beat predicting none, though for electrons only narrowly without the gaps of over 5 eV, but those between two metals on one substrate didn't: they were 0.44 eV off against 0.38, though 70% of those measured at 0.2 eV or more had the right sign. The works were compared with those of 62 pairs, mostly from liquid drops on ceramics or glass and then raised by 28% (the median by which the solid metals' calculated surface energies exceed their liquids' measured surface tensions), and were 0.76 J/m² too high on average, most of all on nitrides, SiC and diamond, and their differences were worse than predicting none (1.04 against 0.54 J/m²). The dipole is unchecked. Where two metals' barriers were calculated to differ by 0.65 eV or more, the measured difference was typically a third of that, so a ranking of metals is the calculation's, and may not hold in real contacts. The 25 electron barriers that were calculated at 0.6 eV or less, with 1.5 eV or more for holes, were 0.5 eV too low on average. About a fifth of the library was added after this comparison: most of its magnets, ordered alloys and semimetals, every crystal of over 24 atoms, and those with Pr, Nd or a noble gas. Eleven electron barriers with those metals, seven of them Cr's, were then 0.77 eV off, or 0.43 without Cr on BN, which was 2.2 eV too low. Three more were stopped unfinished.", "properties": {"electron barrier": {"bar": "missed, with an error in a change of substrate of 0.63 eV, against a bar of 0.40 and 1.31 for predicting no change", "least_change_taken_as_resolved": "0.65 eV"}, "hole barrier": {"bar": "missed, with an error in a change of substrate of 0.80 eV, against a bar of 0.40 and 1.71 for predicting no change", "least_change_taken_as_resolved": "0.8 eV"}}, "failed": {"a barrier's change between two metals on one substrate": "an error of 0.44 eV, against a bar of 0.40 and 0.38 for predicting no change", "work of separation": "an error in a change of 1.04 J/m², against a bar of 0.45 and 0.54 for predicting no change"}}, "known_limit": "Against measurements of liquid metals on crystals with a gap, this method's works of separation did worse than predicting no change. They are those of ideal, clean faces, and can be many times the measured ones, above all on diamond, SiC and nitrides. Our DFT code often warns that a k-mesh, which is shifted off Γ, lacks the crystal's symmetry. For 107 bulk crystals with that warning, the HSE06 gaps were within 0.1 eV of VASP's. Its effect on the slabs is untested.", "warnings": ["AlGa₃N₄ is a small ordered cell, which stands for a crystal whose mixed atoms are usually disordered. Its gap and band edges may differ from a random one's by a few tenths of an eV.", "Nothing tests how far the two crystals would react in time, or whether this interface could be grown. Other faces, endings or oxygen contents can give very different values."], "substrate": {"formula": "AlGa3N4", "space_group": "Cm", "lattice_lengths_A": [11.642, 3.161, 5.475], "face": "(010)", "cells_in_the_ending": 1, "outer_planes_before_relaxing": "AlGa₃N₄, AlGa₃N₄ at 1.6 Å", "on_the_relaxed_bare_face": "each element's outermost atom lies at a depth of 0.0 Å for N, 0.2 Å for Ga and 0.3 Å for Al", "hse06_gap_eV": 3.73, "r2scan_rvv10_gap_without_spin_orbit_coupling_eV": 2.87, "spin_orbit_coupling_included": true, "bare_ionisation_energy_eV": 6.68, "bare_electron_affinity_eV": 2.95}, "film": {"formula": "CoAl", "space_group": "Pm-3m", "lattice_lengths_A": [2.817, 2.817, 2.817], "face": "(110)", "cells_in_the_ending": 1, "outer_planes_before_relaxing": "CoAl, CoAl at 2.0 Å", "on_the_relaxed_bare_face": "each element's outermost atom lies at a depth of 0.0 Å for Al and 0.2 Å for Co", "note": "The lattice lengths are the unstrained crystal's, and the bare levels the strained film's.", "bare_work_function_eV": 5.02}, "fit": "10 cells of CoAl(110) on 2 of AlGa₃N₄(010), with [001] along [001], in 112.5 Å² and 312 atoms; the film is strained by +3.2% and −2.8% in the plane and +0.5% along its normal", "values": {"electron_barrier_eV": 1.43, "hole_barrier_eV": 2.31, "work_of_separation_J_per_m2": 2.05, "shortest_distance_across_A": 2.0, "interface_dipole_eV": 0.64}, "standard_errors": {}, "definitions": {"electron_barrier_eV": "The substrate's conduction edge less the Fermi level.", "hole_barrier_eV": "The Fermi level less the substrate's valence edge.", "work_of_separation_J_per_m2": "The energy to part the interface into two relaxed slabs, with the film still strained.", "shortest_distance_across_A": "The shortest distance between an atom of the substrate and one of the film.", "interface_dipole_eV": "How far joining raises the film's levels against the substrate's, from where a common vacuum level puts them."}, "search": ["the learned potential PET-MAD, with D3's dispersion, relaxed 32 placings, and has a work of separation of 2.23 J/m² for this one", "AlGa₃N₄ ends, before relaxing and in one cell of its face, in AlGa₃N₄, AlGa₃N₄ at 1.6 Å", "CoAl ends, before relaxing and in one cell of its face, in CoAl, CoAl at 2.0 Å", "AlGa₃N₄'s indices are on its ordered cell's axes, and its (010) is the (11-20) face of its parent wurtzite"], "other_endings": [], "bonding": "shortest distance across 2.00 Å (Al–N, the film's atom first); contacts within 1.17 times their covalent radii and 0.7 Å of both atoms' shortest: Al–N 3.6 per nm² at 2.00–2.24 Å, Co–N 4.4 per nm² at 2.05–2.27 Å, Co–Ga 6.2 per nm² at 2.25–2.79 Å, Co–Al 1.8 per nm² at 2.31–2.51 Å, Al–Ga 6.2 per nm² at 2.44–2.72 Å, Al–Al 2.7 per nm² at 2.55–2.75 Å", "structure": {"cell_A": [[5.475, 0.0, 0.0], [0.002, 20.548, 0.0], [0.0, 0.0, 43.2]], "symbols": "Ga Ga Ga Al N N N N Ga Ga Ga Al N N N N Ga Ga Ga Al N N N N Ga Ga Ga Al N N N N Ga Ga Ga Al N N N N Ga Ga Ga Al N N N N Ga Ga Ga Al N N N N Ga Ga Ga Al N N N N Ga Ga Ga Al N N N N Ga Ga Ga Al N N N N Ga Ga Ga Al N N N N Ga Ga Ga Al N N N N Ga Ga Ga Al N N N N Ga Ga Ga Al N N N N Ga Ga Ga Al N N N N Ga Ga Ga Al N N N N Ga Ga Ga Al N N N N Ga Ga Ga Al N N N N Ga Ga Ga Al N N N N Ga Ga Ga Al N N N N Ga Ga Ga Al N N N N Ga Ga Ga Al N N N N Ga Ga Ga Al N N N N Ga Ga Ga Al N N N N Co Al Co Al Co Al Co Al Co Al Co Al Co Al Co Al Co Al Co Al Co Al Co Al Co Al Co Al Co Al Co Al Co Al Co Al Co Al Co Al Co Al Co Al Co Al Co Al Co Al Co Al Co Al Co Al Co Al Co Al Co Al Co Al Co Al Co Al Co Al Co Al Co Al Co Al Co Al Co Al Co Al Co Al Co Al Co Al Co Al Co Al Co Al Co Al Co Al Co Al Co Al Co Al Co Al Co Al Co Al Co Al Co Al Co Al Co Al Co Al", "substrate_atoms": 192, "positions_from_the_learned_potential_A": [[2.54, 5.03, 7.14], [1.08, 2.45, 7.15], [2.56, 20.45, 7.14], [1.09, 7.61, 7.17], [2.76, 3.22, 7.0], [0.88, 0.65, 6.89], [2.71, 8.36, 6.94], [0.9, 5.85, 6.93], [5.45, 10.28, 8.46], [3.67, 7.72, 8.47], [5.46, 5.15, 8.46], [3.66, 2.59, 8.49], [0.04, 8.32, 8.52], [3.65, 5.78, 8.5], [5.44, 3.2, 8.51], [3.65, 0.69, 8.5], [2.73, 5.14, 10.11], [0.92, 2.58, 10.11], [2.74, 0.01, 10.11], [0.92, 7.72, 10.11], [2.78, 3.17, 10.1], [0.9, 0.63, 10.08], [2.71, 8.34, 10.09], [0.91, 5.81, 10.08], [5.48, 10.27, 11.67], [3.65, 7.72, 11.67], [0.01, 5.16, 11.67], [3.65, 2.59, 11.67], [0.04, 8.31, 11.67], [3.65, 5.77, 11.67], [5.44, 3.21, 11.67], [3.66, 0.69, 11.67], [2.74, 5.14, 13.25], [0.91, 2.58, 13.25], [2.75, 0.02, 13.25], [0.92, 7.72, 13.25], [2.78, 3.17, 13.25], [0.91, 0.64, 13.25], [2.7, 8.34, 13.25], [0.92, 5.83, 13.25], [5.48, 10.27, 14.83], [3.65, 7.72, 14.83], [0.01, 5.16, 14.83], [3.65, 2.59, 14.83], [0.04, 8.31, 14.83], [3.65, 5.77, 14.83], [5.44, 3.21, 14.83], [3.66, 0.69, 14.83], [2.74, 5.14, 16.41], [0.91, 2.58, 16.41], [2.75, 0.02, 16.41], [0.92, 7.72, 16.41], [2.78, 3.17, 16.41], [0.91, 0.64, 16.41], [2.7, 8.34, 16.41], [0.92, 5.83, 16.41], [5.48, 10.27, 17.99], [3.65, 7.72, 17.99], [0.01, 5.16, 17.99], [3.65, 2.59, 17.99], [0.04, 8.31, 17.99], [3.65, 5.77, 17.99], [5.44, 3.21, 17.99], [3.66, 0.69, 17.99], [2.74, 5.14, 19.56], [0.92, 2.59, 19.57], [2.76, 0.02, 19.58], [0.9, 7.72, 19.55], [2.78, 3.18, 19.57], [0.93, 0.64, 19.57], [2.68, 8.35, 19.55], [0.93, 5.82, 19.56], [5.44, 10.27, 21.14], [3.61, 7.73, 21.11], [0.0, 5.16, 21.12], [3.68, 2.57, 21.11], [5.46, 8.32, 21.1], [3.65, 5.78, 21.14], [5.46, 3.21, 21.17], [3.69, 0.67, 21.19], [2.74, 5.11, 22.69], [0.96, 2.61, 22.76], [2.79, 0.03, 22.79], [0.83, 7.73, 22.68], [2.81, 3.17, 22.68], [0.98, 0.68, 22.68], [2.59, 8.36, 22.68], [0.95, 5.84, 22.66], [5.41, 10.27, 24.29], [3.53, 7.57, 24.1], [0.13, 5.3, 24.27], [3.78, 2.6, 24.14], [5.3, 8.31, 24.15], [3.69, 5.66, 24.26], [0.06, 3.21, 24.41], [3.7, 0.73, 24.46], [2.54, 15.3, 7.14], [1.08, 12.72, 7.15], [2.56, 10.17, 7.14], [1.09, 17.89, 7.17], [2.76, 13.49, 7.0], [0.88, 10.92, 6.89], [2.71, 18.64, 6.94], [0.9, 16.13, 6.93], [5.45, 0.0, 8.46], [3.67, 17.99, 8.47], [5.46, 15.43, 8.46], [3.67, 12.86, 8.49], [0.04, 18.6, 8.52], [3.65, 16.06, 8.5], [5.44, 13.48, 8.51], [3.65, 10.96, 8.5], [2.73, 15.41, 10.11], [0.92, 12.86, 10.11], [2.74, 10.29, 10.11], [0.92, 17.99, 10.11], [2.78, 13.45, 10.1], [0.9, 10.91, 10.08], [2.71, 18.61, 10.09], [0.91, 16.09, 10.08], [5.48, 20.55, 11.67], [3.65, 17.99, 11.67], [0.01, 15.43, 11.67], [3.65, 12.86, 11.67], [0.04, 18.59, 11.67], [3.65, 16.05, 11.67], [5.44, 13.48, 11.67], [3.66, 10.96, 11.67], [2.74, 15.41, 13.25], [0.92, 12.86, 13.25], [2.75, 10.29, 13.25], [0.92, 18.0, 13.25], [2.78, 13.45, 13.25], [0.91, 10.91, 13.25], [2.7, 18.62, 13.25], [0.92, 16.1, 13.25], [5.48, 20.55, 14.83], [3.65, 17.99, 14.83], [0.01, 15.43, 14.83], [3.65, 12.86, 14.83], [0.04, 18.59, 14.83], [3.65, 16.05, 14.83], [5.44, 13.48, 14.83], [3.66, 10.96, 14.83], [2.74, 15.41, 16.41], [0.92, 12.86, 16.41], [2.75, 10.29, 16.41], [0.92, 18.0, 16.41], [2.78, 13.45, 16.41], [0.91, 10.91, 16.41], [2.7, 18.62, 16.41], [0.92, 16.1, 16.41], [5.48, 20.55, 17.99], [3.65, 17.99, 17.99], [0.01, 15.43, 17.99], [3.65, 12.86, 17.99], [0.04, 18.59, 17.99], [3.65, 16.05, 17.99], [5.44, 13.48, 17.99], [3.66, 10.96, 17.99], [2.75, 15.42, 19.58], [0.91, 12.86, 19.57], [2.73, 10.3, 19.57], [0.93, 18.0, 19.56], [2.77, 13.46, 19.56], [0.9, 10.92, 19.58], [2.71, 18.62, 19.58], [0.93, 16.1, 19.58], [0.03, 20.54, 21.13], [3.68, 18.01, 21.14], [0.01, 15.42, 21.13], [3.65, 12.85, 21.11], [0.06, 18.59, 21.13], [3.66, 16.06, 21.19], [5.43, 13.47, 21.17], [3.62, 10.96, 21.19], [2.75, 15.43, 22.77], [0.92, 12.82, 22.74], [2.7, 10.31, 22.8], [0.93, 18.0, 22.71], [2.74, 13.49, 22.64], [0.87, 10.9, 22.73], [2.71, 18.62, 22.73], [0.94, 16.1, 22.72], [0.12, 0.04, 24.21], [3.62, 18.11, 24.33], [0.05, 15.34, 24.2], [3.63, 12.97, 24.14], [0.0, 18.65, 24.16], [3.64, 15.87, 24.49], [5.47, 13.4, 24.38], [3.58, 11.08, 24.37], [3.33, 12.31, 36.16], [4.7, 14.36, 36.31], [3.33, 14.36, 34.22], [4.7, 12.3, 34.25], [3.33, 12.3, 32.25], [4.7, 14.36, 32.26], [3.33, 14.36, 30.25], [4.72, 12.32, 30.26], [3.37, 12.34, 28.26], [4.7, 14.37, 28.22], [3.3, 14.32, 26.22], [4.85, 12.28, 26.26], [3.33, 8.2, 36.16], [4.7, 10.25, 36.31], [3.33, 10.25, 34.22], [4.7, 8.19, 34.25], [3.33, 8.19, 32.25], [4.7, 10.25, 32.26], [3.36, 10.26, 30.27], [4.73, 8.19, 30.26], [3.41, 8.19, 28.26], [4.73, 10.25, 28.28], [3.41, 10.24, 26.25], [4.93, 8.23, 26.11], [3.33, 4.09, 36.16], [4.7, 6.14, 36.31], [3.33, 6.14, 34.22], [4.7, 4.08, 34.25], [3.33, 4.08, 32.25], [4.7, 6.14, 32.26], [3.35, 6.13, 30.26], [4.7, 4.08, 30.25], [3.32, 4.04, 28.26], [4.71, 6.13, 28.24], [3.38, 6.2, 26.19], [4.72, 4.02, 26.28], [3.33, 20.53, 36.16], [4.7, 2.03, 36.31], [3.33, 2.03, 34.22], [4.7, 20.52, 34.25], [3.33, 20.52, 32.25], [4.7, 2.03, 32.26], [3.31, 2.03, 30.26], [4.67, 20.53, 30.27], [3.25, 20.52, 28.34], [4.68, 2.02, 28.24], [3.25, 2.03, 26.31], [4.49, 20.5, 26.37], [3.33, 16.42, 36.16], [4.7, 18.47, 36.31], [3.33, 18.47, 34.22], [4.7, 16.41, 34.25], [3.33, 16.41, 32.25], [4.7, 18.47, 32.26], [3.31, 18.47, 30.29], [4.68, 16.41, 30.25], [3.29, 16.41, 28.29], [4.67, 18.46, 28.29], [3.2, 18.48, 26.52], [4.58, 16.46, 26.29], [0.59, 12.31, 36.16], [1.96, 14.36, 36.31], [0.59, 14.36, 34.22], [1.96, 12.3, 34.25], [0.59, 12.3, 32.25], [1.96, 14.36, 32.26], [0.59, 14.36, 30.25], [1.98, 12.31, 30.26], [0.64, 12.33, 28.3], [1.97, 14.37, 28.23], [0.59, 14.4, 26.25], [2.02, 12.27, 26.25], [0.59, 8.2, 36.16], [1.96, 10.25, 36.31], [0.59, 10.25, 34.22], [1.96, 8.19, 34.25], [0.59, 8.19, 32.25], [1.96, 10.25, 32.26], [0.62, 10.25, 30.27], [1.99, 8.19, 30.25], [0.64, 8.19, 28.27], [2.05, 10.25, 28.31], [0.71, 10.3, 26.49], [2.05, 8.23, 26.28], [0.59, 4.09, 36.16], [1.96, 6.14, 36.31], [0.59, 6.14, 34.22], [1.96, 4.08, 34.25], [0.59, 4.08, 32.25], [1.96, 6.14, 32.26], [0.61, 6.13, 30.26], [1.96, 4.08, 30.26], [0.6, 4.07, 28.29], [2.02, 6.14, 28.27], [0.66, 6.09, 26.41], [1.96, 4.07, 26.2], [0.59, 20.53, 36.16], [1.96, 2.03, 36.31], [0.59, 2.03, 34.22], [1.96, 20.52, 34.25], [0.59, 20.52, 32.25], [1.96, 2.03, 32.26], [0.58, 2.03, 30.26], [1.93, 20.53, 30.28], [0.54, 20.53, 28.3], [1.9, 2.02, 28.25], [0.54, 1.93, 26.18], [1.91, 20.49, 26.25], [0.59, 16.42, 36.16], [1.96, 18.47, 36.31], [0.59, 18.47, 34.22], [1.96, 16.41, 34.25], [0.59, 16.41, 32.25], [1.96, 18.47, 32.26], [0.56, 18.46, 30.28], [1.95, 16.41, 30.26], [0.57, 16.4, 28.26], [1.86, 18.46, 28.32], [0.45, 18.52, 26.15], [1.93, 16.45, 26.15]], "relaxed_positions_A": [[2.54, 5.03, 7.14], [1.08, 2.45, 7.15], [2.56, 20.45, 7.14], [1.09, 7.61, 7.17], [2.76, 3.22, 7.0], [0.88, 0.65, 6.89], [2.71, 8.36, 6.94], [0.9, 5.85, 6.93], [5.45, 10.28, 8.46], [3.67, 7.72, 8.47], [5.46, 5.15, 8.46], [3.66, 2.59, 8.49], [0.04, 8.32, 8.52], [3.65, 5.78, 8.5], [5.44, 3.2, 8.51], [3.65, 0.69, 8.5], [2.73, 5.14, 10.11], [0.92, 2.58, 10.11], [2.74, 0.01, 10.11], [0.92, 7.72, 10.11], [2.78, 3.17, 10.1], [0.9, 0.63, 10.08], [2.71, 8.34, 10.09], [0.91, 5.81, 10.08], [5.48, 10.27, 11.67], [3.65, 7.72, 11.67], [0.01, 5.16, 11.67], [3.65, 2.59, 11.67], [0.04, 8.31, 11.67], [3.65, 5.77, 11.67], [5.44, 3.21, 11.67], [3.66, 0.69, 11.67], [2.74, 5.14, 13.25], [0.91, 2.58, 13.25], [2.75, 0.02, 13.25], [0.92, 7.72, 13.25], [2.78, 3.17, 13.25], [0.91, 0.64, 13.25], [2.7, 8.34, 13.25], [0.92, 5.83, 13.25], [5.48, 10.27, 14.83], [3.65, 7.72, 14.83], [0.01, 5.16, 14.83], [3.65, 2.59, 14.83], [0.04, 8.31, 14.83], [3.65, 5.77, 14.83], [5.44, 3.21, 14.83], [3.66, 0.69, 14.83], [2.74, 5.14, 16.41], [0.91, 2.58, 16.41], [2.75, 0.02, 16.41], [0.92, 7.72, 16.41], [2.78, 3.17, 16.41], [0.91, 0.64, 16.41], [2.7, 8.34, 16.41], [0.92, 5.83, 16.41], [5.48, 10.27, 17.99], [3.65, 7.72, 17.99], [0.01, 5.16, 17.99], [3.65, 2.59, 17.99], [0.04, 8.31, 17.99], [3.65, 5.77, 17.99], [5.44, 3.21, 17.99], [3.66, 0.69, 17.99], [2.73, 5.14, 19.57], [0.92, 2.58, 19.58], [2.76, 0.02, 19.59], [0.9, 7.72, 19.56], [2.78, 3.17, 19.57], [0.93, 0.64, 19.56], [2.68, 8.35, 19.55], [0.92, 5.82, 19.56], [5.44, 10.27, 21.15], [3.6, 7.73, 21.12], [-0.0, 5.16, 21.13], [3.67, 2.57, 21.13], [5.45, 8.32, 21.09], [3.65, 5.78, 21.13], [5.46, 3.21, 21.18], [3.69, 0.68, 21.18], [2.74, 5.12, 22.71], [0.94, 2.62, 22.78], [2.8, 0.03, 22.81], [0.81, 7.74, 22.69], [2.79, 3.18, 22.68], [0.99, 0.69, 22.68], [2.57, 8.37, 22.66], [0.95, 5.84, 22.66], [5.43, 10.28, 24.33], [3.49, 7.59, 24.12], [0.13, 5.33, 24.31], [3.76, 2.62, 24.18], [5.26, 8.33, 24.12], [3.7, 5.69, 24.23], [0.04, 3.23, 24.42], [3.73, 0.75, 24.41], [2.54, 15.3, 7.14], [1.08, 12.72, 7.15], [2.56, 10.17, 7.14], [1.09, 17.89, 7.17], [2.76, 13.49, 7.0], [0.88, 10.92, 6.89], [2.71, 18.64, 6.94], [0.9, 16.13, 6.93], [5.45, 0.0, 8.46], [3.67, 17.99, 8.47], [5.46, 15.43, 8.46], [3.67, 12.86, 8.49], [0.04, 18.6, 8.52], [3.65, 16.06, 8.5], [5.44, 13.48, 8.51], [3.65, 10.96, 8.5], [2.73, 15.41, 10.11], [0.92, 12.86, 10.11], [2.74, 10.29, 10.11], [0.92, 17.99, 10.11], [2.78, 13.45, 10.1], [0.9, 10.91, 10.08], [2.71, 18.61, 10.09], [0.91, 16.09, 10.08], [5.48, 20.55, 11.67], [3.65, 17.99, 11.67], [0.01, 15.43, 11.67], [3.65, 12.86, 11.67], [0.04, 18.59, 11.67], [3.65, 16.05, 11.67], [5.44, 13.48, 11.67], [3.66, 10.96, 11.67], [2.74, 15.41, 13.25], [0.92, 12.86, 13.25], [2.75, 10.29, 13.25], [0.92, 18.0, 13.25], [2.78, 13.45, 13.25], [0.91, 10.91, 13.25], [2.7, 18.62, 13.25], [0.92, 16.1, 13.25], [5.48, 20.55, 14.83], [3.65, 17.99, 14.83], [0.01, 15.43, 14.83], [3.65, 12.86, 14.83], [0.04, 18.59, 14.83], [3.65, 16.05, 14.83], [5.44, 13.48, 14.83], [3.66, 10.96, 14.83], [2.74, 15.41, 16.41], [0.92, 12.86, 16.41], [2.75, 10.29, 16.41], [0.92, 18.0, 16.41], [2.78, 13.45, 16.41], [0.91, 10.91, 16.41], [2.7, 18.62, 16.41], [0.92, 16.1, 16.41], [5.48, 20.55, 17.99], [3.65, 17.99, 17.99], [0.01, 15.43, 17.99], [3.65, 12.86, 17.99], [0.04, 18.59, 17.99], [3.65, 16.05, 17.99], [5.44, 13.48, 17.99], [3.66, 10.96, 17.99], [2.75, 15.42, 19.59], [0.91, 12.86, 19.58], [2.73, 10.3, 19.58], [0.93, 18.0, 19.56], [2.77, 13.46, 19.56], [0.9, 10.92, 19.57], [2.72, 18.62, 19.57], [0.93, 16.1, 19.57], [0.04, 20.55, 21.14], [3.68, 18.01, 21.16], [0.03, 15.42, 21.14], [3.65, 12.85, 21.12], [0.07, 18.59, 21.13], [3.68, 16.07, 21.18], [5.44, 13.48, 21.17], [3.63, 10.96, 21.18], [2.78, 15.44, 22.78], [0.91, 12.82, 22.76], [2.71, 10.31, 22.8], [0.94, 18.01, 22.72], [2.74, 13.5, 22.65], [0.88, 10.91, 22.73], [2.72, 18.63, 22.72], [0.96, 16.1, 22.71], [0.14, 0.04, 24.23], [3.62, 18.1, 24.36], [0.07, 15.35, 24.21], [3.62, 12.96, 24.17], [0.0, 18.66, 24.16], [3.68, 15.92, 24.46], [5.45, 13.41, 24.37], [3.59, 11.08, 24.34], [3.33, 12.31, 36.21], [4.69, 14.36, 36.36], [3.33, 14.36, 34.26], [4.69, 12.3, 34.3], [3.33, 12.3, 32.3], [4.69, 14.36, 32.31], [3.32, 14.36, 30.29], [4.71, 12.32, 30.3], [3.37, 12.33, 28.3], [4.69, 14.37, 28.27], [3.3, 14.31, 26.26], [4.86, 12.27, 26.29], [3.33, 8.2, 36.21], [4.69, 10.25, 36.36], [3.33, 10.25, 34.26], [4.69, 8.19, 34.3], [3.33, 8.19, 32.3], [4.69, 10.25, 32.31], [3.36, 10.25, 30.3], [4.73, 8.19, 30.29], [3.41, 8.19, 28.28], [4.74, 10.25, 28.3], [3.42, 10.23, 26.25], [4.95, 8.22, 26.1], [3.33, 4.09, 36.21], [4.69, 6.14, 36.36], [3.32, 6.14, 34.26], [4.69, 4.08, 34.3], [3.33, 4.08, 32.3], [4.69, 6.14, 32.31], [3.35, 6.13, 30.29], [4.7, 4.07, 30.29], [3.33, 4.06, 28.29], [4.72, 6.13, 28.27], [3.4, 6.19, 26.2], [4.74, 4.01, 26.31], [3.33, 20.52, 36.21], [4.69, 2.03, 36.36], [3.32, 2.03, 34.26], [4.69, 20.52, 34.3], [3.33, 20.52, 32.3], [4.69, 2.03, 32.31], [3.31, 2.03, 30.3], [4.66, 20.53, 30.31], [3.24, 20.53, 28.37], [4.67, 2.01, 28.28], [3.24, 2.02, 26.35], [4.46, 20.5, 26.38], [3.33, 16.42, 36.21], [4.69, 18.47, 36.36], [3.33, 18.47, 34.26], [4.69, 16.41, 34.3], [3.33, 16.41, 32.3], [4.69, 18.47, 32.31], [3.3, 18.47, 30.31], [4.67, 16.4, 30.3], [3.27, 16.4, 28.32], [4.65, 18.46, 28.31], [3.18, 18.48, 26.53], [4.55, 16.45, 26.31], [0.59, 12.31, 36.21], [1.96, 14.36, 36.36], [0.59, 14.36, 34.26], [1.96, 12.3, 34.3], [0.59, 12.3, 32.3], [1.96, 14.36, 32.31], [0.59, 14.37, 30.29], [1.98, 12.32, 30.3], [0.63, 12.34, 28.33], [1.96, 14.37, 28.26], [0.57, 14.4, 26.28], [2.03, 12.26, 26.29], [0.59, 8.2, 36.21], [1.96, 10.25, 36.36], [0.59, 10.25, 34.26], [1.96, 8.19, 34.3], [0.59, 8.19, 32.3], [1.96, 10.25, 32.31], [0.62, 10.25, 30.3], [1.99, 8.19, 30.29], [0.65, 8.18, 28.29], [2.05, 10.25, 28.33], [0.7, 10.29, 26.51], [2.06, 8.23, 26.32], [0.59, 4.09, 36.21], [1.96, 6.14, 36.36], [0.59, 6.14, 34.26], [1.96, 4.08, 34.3], [0.59, 4.08, 32.3], [1.96, 6.14, 32.31], [0.61, 6.13, 30.29], [1.96, 4.08, 30.3], [0.6, 4.05, 28.31], [2.03, 6.13, 28.3], [0.68, 6.09, 26.44], [1.97, 4.08, 26.25], [0.59, 20.52, 36.21], [1.96, 2.03, 36.36], [0.59, 2.03, 34.26], [1.96, 20.52, 34.3], [0.59, 20.52, 32.3], [1.96, 2.03, 32.31], [0.57, 2.02, 30.3], [1.92, 20.53, 30.32], [0.52, 20.52, 28.32], [1.9, 2.01, 28.28], [0.51, 1.92, 26.21], [1.88, 20.48, 26.31], [0.59, 16.42, 36.21], [1.96, 18.47, 36.36], [0.59, 18.47, 34.26], [1.96, 16.41, 34.3], [0.59, 16.41, 32.3], [1.96, 18.47, 32.31], [0.55, 18.46, 30.31], [1.94, 16.41, 30.3], [0.55, 16.41, 28.29], [1.85, 18.46, 28.34], [0.43, 18.51, 26.15], [1.9, 16.45, 26.22]], "largest_force_eV_per_A": 0.04}, "run_times": ["structure search with the learned potential PET-MAD and D3 (312 atoms): 705 s on 16 vCPUs (AMD EPYC).", "r²SCAN+rVV10 potentials and edges of a bulk crystal in our DFT code (8 atoms): 8 s on 16 vCPUs (Intel Xeon).", "HSE06 band edges of a bulk crystal in our DFT code (8 atoms): 14 s on 16 vCPUs (Intel Xeon).", "r²SCAN+rVV10 relaxation of a slab in our DFT code, 3 runs (120 to 312 atoms): 208 to 2,809 s each on 16 vCPUs (AMD EPYC).", "r²SCAN+rVV10 single point of a slab in our DFT code (312 atoms): 438 s on 60 vCPUs (AMD EPYC).", "r²SCAN+rVV10 single point of a slab in our DFT code, 2 runs (120 to 192 atoms): 126 to 249 s each on 16 vCPUs (AMD EPYC)."]}